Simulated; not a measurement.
{"property": "how strain changes a point defect's energies", "host": "α-quartz", "formula": "SiO2", "defect": "As on a site of Si paired with an interstitial F", "symbol": "As_Si–F_i", "method": "Plane-wave PAW DFT, in a supercell of 144 sites with one k-point away from Γ, Gaussian smearing of 0.01 eV and no symmetry, at 0 K and without vibrations, dispersion or spin–orbit coupling. Each charge starts from its own lowest site, structure and spin, which a search of many sites, rebonded shapes and random moves had found in r²SCAN and HSE06, without strain and with an older build. HSE06 relaxed the atoms to 0.005 eV/Å without strain, and to 0.01 at each strain of the series. DD-r²SCAN, r²SCAN and HSEsol each moved the atoms again, without strain. Each method has its own lattice and elastic constants, and its cutoff's middle is 510 eV in HSE06, 570 eV in DD-r²SCAN, 570 eV in r²SCAN and 570 eV in HSEsol. DD-r²SCAN is a dielectric-dependent global hybrid on r²SCAN, whose 41.7% of exact exchange is the inverse of r²SCAN's optical permittivity. G₀W₀ gives only the slope of the host's gap, on r²SCAN's orbitals and lattice and among 4×4×2 k-points, and warned that its gap or screening isn't converged. Each relaxed cell was searched for lower electronic states, with an open shell's net spin held. A strained one starts from the unstrained structure and magnetic order, so another form may come lower under strain. Dipoles come from the stress less the perfect supercell's, averaged over the defect's own symmetry. Charged formation energies have Kumagai and Oba's correction, with r²SCAN's static permittivity and its slope in the strain. Their dipoles take the band edge's own slope, in place of the program's estimated offset.", "known_error": "Against measurements, and as a share of their mean size, HSE06 missed the volumes of 12 dopants in Si, Ge, GaAs and diamond by 20% on average, the pressure shifts of 16 levels in Si, Ge, GaAs and InP by 19%, and the traceless dipoles of 6 defects in Si and diamond by 26%, with every clear sign right. Most of those levels' shifts are largely the band's own. No other host was checked, and so no oxide or nitride.", "definitions": "Strain and stress are positive in tension. The conventional cell's a lies along x and its b in the plane of x and y, and tensors are listed as xx, yy, zz, yz, xz and xy. The elastic dipole is minus the formation energy's slope in the strain, with the atoms' chemical potentials fixed. The relaxation volume is that energy's slope in the pressure, where 1 Å³ is 6.24 meV/GPa. It's the crystal's change of volume at a fixed number of sites. An atom's listed neighbours are only its nearest, and may leave out bonds that are over about a tenth longer. A charged defect's values depend on where its electrons go, and have the Fermi level tied to the valence band's top unless they name the conduction band. Where a strain splits either edge, dipoles and slopes take its mean, while the series takes the highest valence state and the lowest conduction one. Under biaxial strain the crystal is a film on the named plane with a free face, and under uniaxial stress a bar along the named direction with free sides, both by linear elasticity. Slopes are for the printed orientation under each equivalent plane or direction. The series takes at each sign the one that lowers the energy most, as if the defect could turn. Each charge is oriented and turned by itself, so the difference of two charges' printed slopes needn't be a level's. The values hold only for the printed form and its copies under the host's symmetry. Any form on an unlike site or along an unlike bond wasn't strained, though it can lie close in energy and have slopes of the other sign.", "notes": ["In this host relaxation volumes, and the slopes that follow from them, can depend on the supercell's size. In r²SCAN a larger supercell changed 5 of 14 tested states' relaxation volumes in this host by 12 to 26%.", "A charged state's volume from the pressure series' energies is rough in this host. A level that involves a strongly relaxed state can depend on the cell. ", "By the search it can also take the charge -2, at which it wasn't strained.", "All the methods share a supercell and k-point that needn't have the host's symmetry. Where an unpaired electron has nearly equal orbitals to choose from, that can pick one or turn the dipole.", "r²SCAN has no value for the charge +1, since its spin was shared out differently.", "DD-r²SCAN has no value for the charge 0, since an atom moved 0.69 Å from HSE06's structure.", "r²SCAN has no value for the charge 0, since an atom moved 0.97 Å from HSE06's structure.", "HSEsol has no value for the charge 0, since an atom moved 0.73 Å from HSE06's structure.", "In HSE06 an atom of the charge 0 moved 0.9 Å from the structure that the search had found.", "At a volume change of -1.5% in HSE06, the charge 0 may have changed its form, as an atom moved 0.61 Å."], "host_crystal": {"space_group": "P3_221", "a_b_c_Å": {"HSE06": [4.982, 4.982, 5.467], "DD-r²SCAN": [4.904, 4.904, 5.392], "r²SCAN": [4.919, 4.919, 5.416], "HSEsol": [4.932, 4.932, 5.418]}, "volume_per_atom_Å3": {"HSE06": 13.06, "DD-r²SCAN": 12.48, "r²SCAN": 12.61, "HSEsol": 12.68}, "bulk_modulus_GPa": {"HSE06": 32, "DD-r²SCAN": 36, "r²SCAN": 38, "HSEsol": 31}, "elastic_constants_in_HSE06_GPa": {"C11": 87, "C12": -3, "C13": 7, "C14": 20, "C24": -20, "C33": 94, "C44": 55, "C56": 20, "C66": 45}, "band_gap_eV": {"HSE06": 7.7, "DD-r²SCAN": 10.63, "r²SCAN": 6.61, "HSEsol": 7.73}, "gap_under_pressure_meV_per_GPa": {"HSE06": 105.0, "DD-r²SCAN": 129.0, "r²SCAN": 93.1, "HSEsol": 104.0, "G₀W₀": 77.2}, "dipole_to_add_per_unit_charge_for_the_conduction_band_in_HSE06_eV": [3.5, 3.5, 3.0, 0.0, 0.0, 0.0]}, "states": [{"charge": 1, "net_spin_μB": 1, "structure_in_HSE06": {"point_group_within_0.04_Å": "1", "in_words": "One As has 4 O at 1.67 to 1.68 Å, and lies on a site of Si, which in the perfect crystal has 4 neighbours at a mean 1.61 Å. One F lies between the sites, with 1 O at 1.94 Å and 1 As at 2.44 Å. The host's other largest moves are O by 0.35 Å and O by 0.31 Å. The largest moments, in μB, are 0.55 on F and 0.36 on O.", "nearest_atoms_Å": ["As -0.55 -0.42 0.93", "F 0.62 0.52 -0.99", "O 0.93 -0.09 1.62", "O -0.53 -1.69 -0.17", "O -1.54 -0.98 2.17", "O -1.27 0.99 0.40", "O 2.41 0.58 -1.75"]}, "Bader_charges_and_volumes_in_HSE06": "As +3.08 e and 6.7 Å³; F -0.39 e and 13.1 Å³; the perfect host's O -1.68 e and 18.2 Å³; the perfect host's Si +3.35 e and 2.7 Å³", "elastic_dipole_eV": {"HSE06": [0.4, 1.0, 0.9, 0.4, -1.7, 1.2], "DD-r²SCAN": [1.5, 1.1, 1.4, 0.4, -2.3, 1.2], "HSEsol": [0.0, 0.9, 0.6, 0.4, -1.0, 1.1]}, "relaxation_volume_Å3": {"HSE06": 3.8, "DD-r²SCAN": 5.9, "HSEsol": 2.3}, "relaxation_volume_with_the_Fermi_level_at_the_conduction_band_Å3": {"HSE06": 20.6, "DD-r²SCAN": 26.6, "HSEsol": 19.0}, "slopes_of_the_formation_energy": {"meV_per_%_of_biaxial_strain": {"(0 0 1)": {"HSE06": -13, "DD-r²SCAN": -23, "HSEsol": -7}}, "meV_per_%_of_strain_under_uniaxial_stress": {"[1 0 0]": {"HSE06": -1, "DD-r²SCAN": -10, "HSEsol": 3}, "[1 1 0]": {"HSE06": -25, "DD-r²SCAN": -30, "HSEsol": -21}, "[0 1 0]": {"HSE06": 8, "DD-r²SCAN": 10, "HSEsol": 8}}}}, {"charge": 0, "net_spin_μB": 0, "structure_in_HSE06": {"point_group_within_0.1_Å": "1", "in_words": "One As has 4 O at 1.71 to 1.75 Å and 1 F at 1.76 Å, and lies on a site of Si, which in the perfect crystal has 4 neighbours at a mean 1.61 Å. One F lies between the sites, with 1 As at 1.76 Å. One O lies between the sites, with 1 Si at 1.62 Å and 1 As at 1.71 Å. A site of O, which in the perfect crystal has 2 neighbours at a mean 1.61 Å, is empty, with 1 As at 1.58 Å and 1 Si at 1.74 Å from its middle. In all, the count of empty sites is 1, and that of guests and atoms off their own sites 4. The host's other largest moves are O by 0.48 Å, O by 0.31 Å and O by 0.30 Å.", "nearest_atoms_Å": ["As -0.57 -0.48 -0.15", "O 0.41 -0.32 1.23", "O -1.47 0.91 -0.57", "F 0.79 0.12 -1.08", "Si 1.82 -0.80 1.89", "O -0.64 -1.82 -1.22", "O -1.84 -1.19 0.82", "O 2.30 0.60 -3.02", "O 4.17 2.34 -2.96"]}, "Bader_charges_and_volumes_in_HSE06": "As +3.14 e and 6.1 Å³; F -0.74 e and 14.0 Å³; O -1.44 e and 15.9 Å³", "elastic_dipole_eV": {"HSE06": [5.2, 6.1, 6.4, -1.9, -1.4, 2.2]}, "relaxation_volume_Å3": {"HSE06": 29.6}, "slopes_of_the_formation_energy": {"meV_per_%_of_biaxial_strain": {"(0 0 1)": {"HSE06": -104}}, "meV_per_%_of_strain_under_uniaxial_stress": {"[1 0 0]": {"HSE06": -53}, "[1 1 0]": {"HSE06": -73}, "[0 1 0]": {"HSE06": -25}}}}], "levels": [{"transition": "(+1/0)", "above_the_valence_band_eV": {"HSE06": 0.09}, "growth_of_its_distance_from_the_valence_band_meV_per_GPa": {"HSE06": 161}, "growth_of_its_distance_from_the_conduction_band_meV_per_GPa": {"HSE06": -56}}], "agreement_of_the_methods": "Each of the defect's volumes and slopes has 1 to 3 methods. Of the 6 that aren't close to zero, they differ on the sign of 1 (the uniaxial slope for the charge +1 on [1 0 0]), and their range is a median 46% of the largest size.", "series_in_HSE06": {"hydrostatic_pressure": {"volume_change_%": [-1.5, 0.0, 1.5], "pressure_GPa": [0.52, 0.0, -0.45], "band_gap_eV": [7.754, 7.702, 7.649], "charge_+1": {"change_in_formation_energy_meV": [13, 0, -5], "the_same_at_the_conduction_band_meV": [65, 0, -58], "mean_distance_from_As_to_its_4_nearest_O_Å": [1.675, 1.675, 1.674], "mean_distance_from_F_to_its_1_nearest_O_Å": [1.934, 1.941, 1.948]}, "charge_0": {"change_in_formation_energy_meV": [85, 0, -84], "mean_distance_from_As_to_its_4_nearest_O_Å": [1.722, 1.72, 1.72], "mean_distance_from_F_to_its_1_nearest_As_Å": [1.754, 1.756, 1.758]}, "(+1/0)_above_the_valence_band_eV": [0.167, 0.095, 0.015]}, "biaxial_strain_on_(0 0 1)": {"strain_%": [-2.0, -1.0, 0.0, 1.0, 2.0], "stress_GPa": [-1.82, -0.88, 0.0, 0.78, 1.53], "volume_change_per_unit_strain": 1.85, "band_gap_eV": [7.834, 7.768, 7.702, 7.633, 7.55], "rise_of_the_valence_top_beyond_its_mean_slope_meV": [-1, -1, 0, 4, 21], "charge_+1": {"change_in_formation_energy_meV": [38, 16, 0, -5, 13], "the_same_at_the_conduction_band_meV": [170, 82, 0, -74, -139], "mean_distance_from_As_to_its_4_nearest_O_Å": [1.676, 1.676, 1.675, 1.674, 1.673], "mean_distance_from_F_to_its_1_nearest_O_Å": [1.923, 1.932, 1.941, 1.949, 1.959]}, "charge_0": {"change_in_formation_energy_meV": [216, 106, 0, -100, -194], "mean_distance_from_As_to_its_4_nearest_O_Å": [1.718, 1.719, 1.72, 1.721, 1.723], "mean_distance_from_F_to_its_1_nearest_As_Å": [1.755, 1.755, 1.756, 1.757, 1.758]}, "(+1/0)_above_the_valence_band_eV": [0.273, 0.185, 0.095, -0.001, -0.112], "notes": ["At +1% and +2%, (+1/0) lies in the valence band, so the charge +1 isn't stable in the gap there, though the supercell holds it."]}, "uniaxial_stress_along_[1 0 0]_unless_another_is_named": {"strain_%": [-1.0, 0.0, 1.0], "stress_GPa": [-0.8, 0.0, 0.8], "volume_change_per_unit_strain": 0.89, "band_gap_eV": [7.733, 7.702, 7.657], "rise_of_the_valence_top_beyond_its_mean_slope_meV": [0, 0, 13], "charge_+1": {"direction": ["[0 1 0]", null, "[1 1 0]"], "change_in_formation_energy_meV": [-8, 0, -10], "the_same_at_the_conduction_band_meV": [23, 0, -55], "mean_distance_from_As_to_its_4_nearest_O_Å": [1.674, 1.675, 1.674], "mean_distance_from_F_to_its_1_nearest_O_Å": [1.938, 1.941, 1.946]}, "charge_0": {"direction": ["[0 1 0]", null, "[1 1 0]"], "change_in_formation_energy_meV": [22, 0, -69], "mean_distance_from_As_to_its_4_nearest_O_Å": [1.719, 1.72, 1.72], "mean_distance_from_F_to_its_1_nearest_As_Å": [1.757, 1.756, 1.758]}, "(+1/0)_above_the_valence_band_eV": [0.125, 0.095, 0.036]}}, "run_times": ["HSE06 relaxation and search for lower states of the perfect supercell, in the DFT code (144 atoms): 24 s on one H200.", "HSE06 relaxation and search for lower states, in the DFT code, 2 runs (145 atoms): 27 s each on one H200.", "HSE06 relaxations and searches for lower states under strain of the perfect supercell, in the DFT code, 2 runs (144 atoms): 36 to 37 s each on one H100.", "HSE06 relaxations and searches for lower states under strain of the perfect supercell, in the DFT code, 2 runs (144 atoms): 38 to 68 s each on one H200.", "HSE06 relaxations and searches for lower states under strain, in the DFT code, 2 runs (145 atoms): 144 to 199 s each on one H200.", "DD-r²SCAN relaxation and search for lower states of the perfect supercell, in the DFT code (144 atoms): 47 s on one H200.", "DD-r²SCAN relaxation and search for lower states, in the DFT code, 2 runs (145 atoms): 38 to 43 s each on one H200.", "r²SCAN relaxation and search for lower states of the perfect supercell, in the DFT code (144 atoms): 97 s on 8 vCPUs (AMD EPYC).", "r²SCAN relaxation and search for lower states, in the DFT code, 2 runs (145 atoms): 136 to 681 s each on 8 vCPUs (AMD EPYC, Intel Xeon).", "HSEsol relaxation and search for lower states of the perfect supercell, in the DFT code (144 atoms): 46 s on one H200.", "HSEsol relaxation and search for lower states, in the DFT code, 2 runs (145 atoms): 35 to 36 s each on one H200.", "r²SCAN relaxation and search for lower states of the perfect supercell, in the DFT code (288 atoms): 246 s on 16 vCPUs (AMD EPYC).", "r²SCAN relaxation and search for lower states, in the DFT code, 2 runs (289 atoms): 425 to 775 s each on 16 vCPUs (Intel Xeon)."]}